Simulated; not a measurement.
{"interface": "coincidence interface of Si-terminated NiSi2(111) with N-terminated TiN(111)", "series": ["Clean interfaces of Si-terminated NiSi2(111) with liners and caps", "Clean interfaces of conductors with N-terminated TiN(111)"], "method": "Plane-wave PAW r²SCAN in our DFT code, at 0 K, with a smooth cutoff centred on 510 eV. The cell is a superlattice of 192 atoms and 88 Å², with no vacuum. The wire, NiSi2, has its own lattice, and its partner is strained to fit. The atoms and the period were relaxed with 3×3 k-points in the plane and 0.25 eV of Gaussian smearing. The works are from single points with 4×4 k-points and 0.2 eV, extrapolated to no smearing, each with a search for lower electronic states, magnetic ones included. The superlattice's k-points are staggered along z on purpose, for which our DFT code can warn of an asymmetric mesh. A parted cell has 13 Å of vacuum and a dipole correction, and was shaken and relaxed, with the atoms at the superlattice's second interface held. No reconstruction of a bare face was searched for. r²SCAN+rVV10, PBEsol and RPBE are single points on those structures, scaled to their own volumes of NiSi2.", "search": "The learned potentials PET-MAD-XS and PET-MAD proposed forms of a slab, in three independent searches. They made 92 relaxations and 160 short anneals, over translations of one crystal and over the number of NiSi2 formula units at the interface. DFT's low forms then had 24 anneals of 20 ps on another learned potential. The orientation and the partner's termination were chosen, and not searched. The interface was kept sharp, so mixing and reaction weren't tried. The wire's termination was chosen too, and it kept its formula, though a real interface may be richer in one of its elements. r²SCAN relaxed 24 of the forms. The lowest (on the finer mesh, where several were close), or a more symmetric one within 0.03 eV of it, was closed into the superlattice, whose second interface is as cut. That was relaxed again when shaken, and with the wire's unlike atoms exchanged as the potential proposed. That led to a lower form once, and the last is given.", "known_errors": "On the same structures of nine interfaces with small repeats and no magnetic metal, two of them with compound wires, VASP's r²SCAN (with rVV10 for one), on other k-points, gave works of separation within 0.05 J/m², and within 1.4%, of our DFT code's. In 12 interfaces with elemental wires that were drawn at random, and in five on SiO2, further anneals of twice the length, from another seed, found no form over 0.05 eV lower. No conductor's thickness was tested. A real liner is often amorphous, off its formula, oxidised or mixed with the wire, and a small cell has no widely spaced misfit dislocations.", "lab_check": "This sort missed its lab check, of works of adhesion. Differences between pairs were off by 1.35 J/m², or 143% of their measured size. Ours was the weakest of the one to three interfaces that we calculated for a pair. Those are at 0 K, and their bare faces can be far more reactive than real ones, while most measurements were made hot.", "doubts": ["Some of these results are doubtful; see the notes after them."], "works": {"about": "The work of adhesion parts the two materials, and leaves a perfect face of NiSi2, for which any atoms come from or go to its bulk. Where the interface had moved the partner's atoms far, its face was also relaxed as cut, and the lower one counts. The work of separation leaves each face with the atoms that it had at the interface, in the nearest minimum, which needn't be their lowest. The last work parts the wire itself, and leaves its 24 nearest atoms in the cell on the partner, in the nearest minimum.", "work_of_adhesion_J_m2": {"r²SCAN": 2.26, "r²SCAN+rVV10": 2.8, "PBEsol": 2.69, "RPBE": 1.58}, "work_of_separation_J_m2": {"r²SCAN": 2.69, "r²SCAN+rVV10": 3.22, "PBEsol": 3.13, "RPBE": 1.95}, "work_of_parting_within_the_wire_J_m2": {"r²SCAN": 2.46, "r²SCAN+rVV10": 2.93, "PBEsol": 2.59, "RPBE": 1.88}, "weaker_cut_by_the_works_of_separation_and_of_parting": {"within the wire": ["r²SCAN+rVV10", "PBEsol"]}}, "r²SCAN": {"surface_cells_of_wire_and_partner": [7, 12], "angle_between_their_shortest_lattice_vectors_deg": 10.9, "wire_strain_percent": 0, "partner_principal_strains_percent": [-2.8, -2.8], "wire_thickness_A": 16.2, "partner_thickness_A": 8.8, "wire_atoms_in_a_full_layer": 21, "wire_atoms_added_at_the_interface": 3, "wires_outer_layers": [{"atoms": 24, "spacing_from_the_partners_first_layer_A": 2.59}], "pairs_across_the_interface": {"Ni-N": {"shortest_A": 3.07}, "Ni-Ti": {"shortest_A": 3.98}, "Si-N": {"shortest_A": 1.75, "within_2.18_A": {"pairs_per_nm2": 18.2, "mean_A": 1.8}}, "Si-Ti": {"shortest_A": 2.71, "within_3.25_A": {"pairs_per_nm2": 17.1, "mean_A": 2.85}}}, "a_layer_of_the_wire": "It has 3 planes, over which its values are means. The outermost plane is 1.34 Å from the partner's first layer.", "layers": {"the wire's first layer": {"Ni": {"atoms": 7, "bader_charge_e": -0.87, "range_of_heights_A": 0.15}, "Si": {"atoms": 17, "bader_charge_e": 1.04, "range_of_heights_A": 3.06}}, "the partner's first layer": {"N": {"atoms": 12, "bader_charge_e": -1.95, "range_of_heights_A": 0.27}}, "the wire's middle": {"Ni": {"atoms": 7, "bader_charge_e": -1.02}, "Si": {"atoms": 14, "bader_charge_e": 0.52}}, "the partner's middle": {"N": {"atoms": 24, "bader_charge_e": -1.81}, "Ti": {"atoms": 12, "bader_charge_e": 1.81}}}, "work_functions_of_the_bare_faces_eV": {"wire": 4.62, "partner, as strained": 7.29}, "with_more_or_fewer_of_the_wires_atoms": {"about": "These are on the relaxations' mesh, with atoms taken from or given to bulk NiSi2. The search's slabs have only about 8 Å of the wire, with a free face, and could slide and rebuild. They're from before the exchanges, which were tried only on the chosen form.", "lowest_slab_found_by_atoms_added_eV": {"-3": 2.1, "+3": 0.0, "+6": 1.51, "+12": 1.86, "+15": 1.69}}}, "structure": {"about": "The superlattice's repeat, relaxed in r²SCAN, in Å. The interface is at z = 12.46, with the wire below it, and x is the wire's [-101].", "cell": [[9.52, 3.298, 0.0], [-7.616, 6.596, 0.0], [-0.016, -0.353, 24.929]], "atoms": ["Si -3.087 3.567 0.055", "Si -4.929 6.849 0.059", "Si 2.665 6.916 0.059", "Si 0.759 3.577 0.180", "Si 8.420 3.584 0.194", "Si 4.532 3.628 0.197", "Si -1.177 6.830 0.210", "Ni -1.188 2.495 0.907", "Ni 0.787 5.805 0.908", "Ni 6.461 2.482 0.908", "Ni 2.671 2.432 0.916", "Ni 4.543 5.826 0.960", "Ni 2.697 9.082 0.962", "Ni -3.079 5.736 0.968", "Si 2.658 4.663 1.658", "Si -1.135 4.682 1.670", "Si 0.742 1.394 1.675", "Si 0.768 7.988 1.678", "Si 6.449 4.689 1.678", "Si -3.052 7.952 1.696", "Si -4.965 4.687 1.748", "Si 0.764 5.779 3.235", "Si -1.161 2.487 3.241", "Si 2.665 2.463 3.249", "Si 6.464 2.478 3.254", "Si 4.567 5.807 3.267", "Si 2.660 9.084 3.270", "Si -3.077 5.767 3.279", "Ni 2.673 4.664 3.968", "Ni -1.138 4.686 3.990", "Ni 0.734 1.398 4.000", "Ni 0.750 7.970 4.001", "Ni 6.469 4.682 4.003", "Ni -3.051 7.962 4.034", "Ni -4.978 4.699 4.083", "Si -3.044 3.582 4.776", "Si 0.755 3.584 4.781", "Si 4.587 3.588 4.787", "Si 8.367 3.586 4.793", "Si 2.645 6.858 4.797", "Si -1.144 6.855 4.813", "Si -5.003 6.914 4.840", "Si 2.690 4.675 6.316", "Si 0.741 7.940 6.349", "Si -3.065 7.987 6.375", "Si -5.011 4.728 6.397", "Si -1.147 4.621 6.404", "Si 6.542 4.727 6.420", "Si 0.648 1.450 6.455", "Ni -3.114 3.639 7.018", "Ni 0.812 3.646 7.035", "Ni 8.353 3.494 7.053", "Ni 4.601 3.589 7.062", "Ni 2.641 6.837 7.091", "Ni -1.157 6.854 7.111", "Ni -5.017 6.952 7.141", "Si -3.096 5.833 7.838", "Si 4.562 5.766 7.873", "Si 6.451 2.471 7.898", "Si 2.627 9.033 7.906", "Si 2.681 2.576 7.944", "Si 0.728 5.773 7.950", "Ni -1.127 2.468 8.325", "Si -3.016 3.671 9.275", "Si 0.703 3.622 9.358", "Si 8.320 3.556 9.392", "Si 4.612 3.613 9.508", "Si 2.555 6.736 9.510", "Si -1.204 6.908 9.520", "Si -5.122 7.102 9.550", "Ni -3.164 5.953 10.076", "Ni 4.650 5.793 10.143", "Ni 6.479 2.459 10.147", "Ni 2.539 8.930 10.183", "Ni 0.463 1.541 10.206", "Ni 0.570 5.722 10.227", "Ni 2.689 2.738 10.229", "Si -4.927 4.699 10.493", "Si -1.420 2.641 10.729", "Si 4.569 1.534 11.207", "Si 0.527 7.813 11.251", "Si -1.446 5.011 11.329", "Si 6.493 4.297 11.417", "Si 2.313 3.776 12.212", "Si 4.300 6.026 12.289", "Si 0.416 1.591 12.329", "Si -6.223 5.455 12.337", "N 4.769 1.564 12.995", "N 0.204 7.670 13.021", "N -1.768 5.334 13.040", "N 3.773 4.451 13.073", "N 3.077 7.135 13.107", "N 6.692 3.845 13.124", "N 1.904 2.219 13.151", "N 0.240 -0.005 13.152", "N 1.163 4.786 13.157", "N -0.763 2.551 13.243", "N -4.801 5.958 13.258", "N -3.843 3.173 13.268", "Ti -3.089 6.495 14.129", "Ti -0.183 5.964 14.131", "Ti 6.424 2.078 14.167", "Ti -2.158 3.710 14.213", "Ti 3.627 2.633 14.347", "Ti -1.272 0.980 14.369", "Ti 1.617 8.180 14.388", "Ti 5.473 4.809 14.406", "Ti 0.686 3.277 14.448", "Ti 2.594 5.473 14.458", "Ti -4.942 4.350 14.511", "Ti 1.732 0.525 14.527", "N -1.487 7.060 15.454", "N -0.572 4.355 15.532", "N -3.354 4.874 15.559", "N 7.986 2.663 15.575", "N 1.328 6.556 15.576", "N 5.166 3.179 15.576", "N -2.475 2.110 15.582", "N 3.330 1.014 15.584", "N 2.330 3.776 15.603", "N 0.382 1.576 15.631", "N -6.274 5.442 15.654", "N 4.199 5.966 15.656", "Ti -1.820 5.431 16.741", "Ti 1.036 4.914 16.805", "Ti -0.881 2.663 16.814", "Ti 4.848 1.557 16.818", "Ti 0.106 7.636 16.820", "Ti 2.012 2.132 16.841", "Ti -4.631 5.973 16.851", "Ti 6.723 3.753 16.851", "Ti -3.737 3.203 16.852", "Ti 3.898 4.334 16.860", "Ti 0.087 -0.078 16.866", "Ti 2.945 7.108 16.880", "N 0.712 3.238 17.990", "N -2.139 3.810 18.034", "N -0.207 6.021 18.055", "N 1.662 0.470 18.062", "N 2.642 5.425 18.062", "N 3.612 2.622 18.077", "N -1.247 1.037 18.078", "N -3.048 6.521 18.089", "N -4.984 4.332 18.105", "N 1.653 8.193 18.112", "N 5.471 4.852 18.113", "N 6.433 2.119 18.137", "Ti -0.454 4.377 19.205", "Ti 2.287 3.661 19.218", "Ti 0.306 1.656 19.233", "Ti -3.348 4.911 19.335", "Ti -6.318 5.461 19.349", "Ti -2.504 2.222 19.355", "Ti 4.212 5.913 19.357", "Ti 3.211 0.944 19.360", "Ti 1.450 6.527 19.365", "Ti -1.447 7.036 19.392", "Ti 5.094 3.204 19.421", "Ti 8.033 2.756 19.421", "N 1.159 4.834 20.390", "N -0.888 2.814 20.391", "N 1.895 2.041 20.399", "N 4.813 1.485 20.456", "N 0.177 7.631 20.457", "N 6.697 3.858 20.460", "N -1.688 5.340 20.525", "N 3.753 4.257 20.557", "N 0.099 0.089 20.561", "N -4.710 5.871 20.609", "N -3.789 3.319 20.610", "N 3.059 7.093 20.620", "Si -4.980 4.329 21.495", "Si 2.369 4.491 21.696", "Si -1.187 4.036 21.697", "Si 1.004 1.163 21.707", "Si 0.580 7.601 22.135", "Si -3.011 7.752 22.138", "Si 6.536 4.207 22.139", "Ni -3.132 3.182 22.677", "Ni 2.627 6.594 22.680", "Ni -4.908 6.486 22.681", "Ni 0.740 3.223 22.897", "Ni 8.427 3.162 22.915", "Ni 4.562 3.312 22.918", "Ni -1.251 6.493 22.939", "Si -1.142 2.089 23.432", "Si 2.664 2.154 23.442", "Si 0.696 5.419 23.445", "Si 6.453 2.124 23.494", "Si -3.080 5.336 23.520", "Si 4.481 5.473 23.521", "Si 2.723 8.744 23.526"]}, "notes_on_the_results": {"doubts": ["The searches didn't all end on one form, so a lower one may have been missed.", "At this strain the bare N-terminated face is metastable. "]}, "run_times": ["search for the interface's forms with the learned potentials PET-MAD-XS and PET-MAD, 3 runs (147 atoms): 637 to 1,223 s each on 16 vCPUs (AMD EPYC, Intel Xeon).", "r²SCAN relaxation of a bulk crystal, in our DFT code, 2 runs (8 to 12 atoms): 11 to 14 s each on 8 vCPUs (AMD EPYC).", "r²SCAN relaxation, in our DFT code, 6 runs (144 to 150 atoms): 102 to 196 s each on 16 vCPUs (AMD EPYC).", "r²SCAN relaxation, in our DFT code, 20 runs (147 to 192 atoms): 14 to 26 s each on one H200.", "anneals by molecular dynamics, and relaxations with a learned potential, and not DFT, 6 runs (147 to 156 atoms): 346 to 465 s each on one shared H100.", "r²SCAN relaxation, in our DFT code, 14 runs (150 to 192 atoms): 13 to 32 s each on one H100.", "r²SCAN single point, in our DFT code, 3 runs (147 to 150 atoms): 8 to 12 s each on one H200.", "r²SCAN single point, in our DFT code, 7 runs (147 to 192 atoms): 12 to 96 s each on one H100.", "search for the second interface's translation with the learned potential PET-MAD (192 atoms): 278 s on 8 vCPUs (AMD EPYC).", "search for rearranged first layers with the learned potential PET-MAD, 2 runs (192 atoms): 273 to 484 s each on 16 vCPUs (AMD EPYC, Intel Xeon).", "search for exchanges of unlike atoms with the learned potential PET-MAD, 2 runs (192 atoms): 295 to 319 s each on 16 vCPUs (AMD EPYC).", "r²SCAN+rVV10 relaxation of a bulk crystal, in our DFT code (12 atoms): 24 s on 8 vCPUs (AMD EPYC).", "r²SCAN+rVV10 single point, in our DFT code, 4 runs (189 to 192 atoms): 53 to 85 s each on one H100.", "PBEsol relaxation of a bulk crystal, in our DFT code (12 atoms): 16 s on 8 vCPUs (AMD EPYC).", "PBEsol single point, in our DFT code, 4 runs (189 to 192 atoms): 32 to 46 s each on one H100.", "RPBE relaxation of a bulk crystal, in our DFT code (12 atoms): 15 s on 8 vCPUs (AMD EPYC).", "RPBE single point, in our DFT code, 4 runs (189 to 192 atoms): 29 to 49 s each on one H100.", "r²SCAN relaxation, in our DFT code, 2 runs (192 atoms): 238 to 752 s each on 32 vCPUs (AMD EPYC, Intel Xeon)."]}